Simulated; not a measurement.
{"formula": "Sr2MnPt7P3", "space_group": "I-4m2", "property": "orbital make-up of the electronic states", "method": {"name": "r²SCAN, with Löwdin's projections of the states", "program": "our DFT code", "known_error": "In our tests on 61 crystals, our DFT code and VASP agreed within 0.05 eV on a centre and 1 point on a share nine times in ten, but another choice of orbitals often changes a share by 10 to 60% of itself, and typically moves a centre by 0.1 eV, or by 0.3 for an early metal's d and 0.7 for a metal's p."}, "notes": ["Our DFT code projects the states on free atoms' orbitals, made orthogonal by Löwdin's method, and our own script averages over energy, so counts and shares are approximate.", "A shell's centre is the mean energy of the middle 80% of its filled states, over all its element's atoms, and its marks are the means around their 10% and 90% points. Its count includes its share of the bonds, so a formally empty shell has one too.", "Energies are from the Fermi level, and states are counted down to −12 eV, or −17 for P 3p. A shell may have gaps between its marks, so its centre is a mean and needn't be a level. Weight in a distant band can pull a mark far out, and the centre too.", "Densities of states are of both spins, and are converged to about 5%, except beside narrow peaks and in dips. Those at the Fermi level are averaged over about 0.1 eV, so beside a steep edge they take in its tail.", "The rest of the states lies in shells that aren't named, such as most elements' outer s, or in no orbital, as between the atoms. Most metals' empty p shells aren't projected on, so their neighbours' counts and shares take in part of that weight.", "The empty d shell of Sr is projected on for the shares, and not for the counts.", "The d shell of Sr is wide enough to take in part of the neighbours' states, so its weight at the Fermi level can be too high.", "These states are calculated without spin–orbit coupling, which would split Pt 5d.", "The remaining notes are on the crystal's structure and ground state.", "r²SCAN can give a metal moments that are too large, or that the real one lacks, and can choose the wrong order."], "caution": "The crystal's structure or ground state is in some doubt; see the notes after the results.", "structure": {"cell": {"a": 4.1, "c": 26.996}, "sites": [["Sr", "4e", 0, 0, 0.1648], ["Mn", "2a", 0, 0, 0], ["Pt", "2b", 0, 0, 0.5], ["Pt", "4e", 0, 0, 0.2934], ["Pt", "4f", 0, 0.5, 0.0707], ["Pt", "4f", 0, 0.5, 0.5718], ["P", "2c", 0, 0.5, 0.25], ["P", "4e", 0, 0, 0.3804]], "relaxed_in": "r²SCAN", "starting_structure": "a guess, made by putting other elements into another crystal's structure, and relaxing or resizing it with learned potentials"}, "values": {"filled_shells": {"Mn 3d": {"electrons_per_atom": 5.4, "centre_eV": -3.06, "lower_mark_eV": -5.0, "upper_mark_eV": -1.3}, "Pt 5d": {"electrons_per_atom": 9.0, "centre_eV": -3.61, "lower_mark_eV": -6.0, "upper_mark_eV": -1.5}, "P 3p": {"electrons_per_atom": 3.8, "centre_eV": -4.65, "lower_mark_eV": -7.1, "upper_mark_eV": -0.8}}, "states_at_the_fermi_level_per_eV_per_atom": 0.34, "mean_states_per_eV_per_atom_in_ranges_from_the_fermi_level": {"−1.5 to 0 eV": 0.53, "−0.3 to 0 eV": 0.36, "0 to 0.3 eV": 0.36, "0 to 1.5 eV": 0.31}, "shares_at_the_fermi_level_percent": {"Pt 5d": 54, "P 3p": 23, "Sr 4d": 7, "Mn 3d": 2, "the rest": 15}, "states_at_the_fermi_level_per_eV_per_atom_of_its_element": {"Sr 4d": 0.15, "Mn 3d": 0.1, "Pt 5d": 0.34, "P 3p": 0.34}}, "ground_state": {"method": "r²SCAN", "program": "our DFT code", "energy_above_hull_meV_per_atom": 0, "magnetic_order": "ferromagnetic", "kind_of_order_is_decided_in_this_method": false}, "notes_on_the_results": {"notes": ["Within 1.5 eV of the Fermi level the density of states, per eV and atom and averaged over about 0.1 eV, is highest (0.83) at the lower end of that range. Within 1.5 eV of the Fermi level it is lowest (0.27) at +0.60 eV.", "The remaining notes are on the crystal's structure and ground state.", "The magnetic order is undecided, since the lowest states are too close to rank with confidence."]}, "run_times": {"this_property": ["Our DFT code, r²SCAN single point with density of states, 2 runs (13 atoms, 9×9×9 k-mesh, 16×16×16 k-mesh for the density of states, spin-polarised): 3.7 to 3.9 min each on 16 vCPUs (AMD EPYC).", "Of these, the runs added for the analysis of the shells (methods run: r²SCAN) used 62 vCPU-minutes.", "Of these, the runs added for the analysis of the Fermi level (methods run: r²SCAN) used 59 vCPU-minutes.", "A calculation may also rest on runs that weren't added for it."]}}